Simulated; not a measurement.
{"material": "Cmc2₁ Mg₂PN₃(100) on Pnma NdRhO₃(011)", "family": "junctions of semiconductors and insulators", "design": {"substrate": "NdRhO3", "film": "Mg2PN3", "fit": 1}, "method": "One abrupt interface between two stoichiometric slabs in vacuum, at 0 K, with the film strained to the substrate. Indices are on the axes of each space group's standard setting. Each crystal was relaxed beforehand in r²SCAN+rVV10 in VASP. The learned potential PET-MAD ranked its faces and endings, and with D3 chose the arrangement, and but for magnetic metals and some other magnets set the film's thinning and inner displacements and each slab's far face, which DFT holds as they are. r²SCAN+rVV10 in our DFT code (PAW, 480 eV, dipole correction) relaxed up to 6 Å on each side of the interface, and the same atoms of each slab alone, for up to three pairs of endings. The values are those of the pair with the highest work of separation less the cost of its two cuts, which is the potential's less what the bare slabs gain in DFT. Band edges are those of the unstrained bulk crystals in HSE06, plus any spin–orbit shift from r²SCAN in VASP, lined up by the atoms' potentials in each slab's middle, and followed to the interface along any field there.", "check_against_measurements": {"summary": "The valence offsets were compared with published measurements on 103 pairs, whatever face was measured, and the conduction offsets on 40, many of them derived from measured gaps. They were 0.91 and 0.93 eV off (root mean square). Half of the valence offsets were within 0.38 eV, but 19 missed by over 1 eV, and the worst by 3.9 eV. Sorted afterwards, those with a face that is said to be made neutral by a partly filled plane, or with a warning of a field, did no better than predicting no change, and those with a gap of over 6 eV were about 1.2 eV off. The work and the dipole are unchecked. About a fifth of the library was added after this comparison: most of its magnets, ordered alloys and semimetals, every crystal of over 24 atoms, and those with Pr, Nd or a noble gas.", "properties": {"valence offset": {"bar": "missed, with a mean error in a change of 0.92 eV, against a bar of 0.35 and 1.76 for predicting no change", "least_change_taken_as_resolved": "0.95 eV"}, "conduction offset": {"bar": "missed, with a mean error in a change of 0.70 eV, against a bar of 0.35 and 1.42 for predicting no change", "least_change_taken_as_resolved": "0.95 eV"}}}, "warnings": ["The 4f electrons of Nd are held in the core, as for a trivalent atom, by pslibrary's PAW files with an added f projector that was set by agreement with VASP.", "In real NdRhO₃, 4f levels can lie inside this gap, which may then be narrower, and neither code has them.", "Nothing tests how far the two crystals would react in time, or whether this interface could be grown. Other faces, endings or oxygen contents can give very different values."], "caution": "Some of these results are doubtful; see the notes after them.", "substrate": {"formula": "NdRhO3", "space_group": "Pnma", "lattice_lengths_A": [5.823, 7.769, 5.342], "face": "(011)", "cells_in_the_ending": 1, "outer_planes_before_relaxing": "Rh, O₂ at 0.6 Å, Nd₂O₂ at 1.1 Å, O₂ at 1.6 Å (the cut goes through a plane of Rh₂, and leaves it partly filled, with Rh)", "on_the_relaxed_bare_face": "each element's outermost atom lies at a depth of 0.0 Å for Rh, 0.1 Å for O and 0.7 Å for Nd", "hse06_gap_eV": 2.26, "r2scan_rvv10_gap_without_spin_orbit_coupling_eV": 0.92, "spin_orbit_coupling_included": true, "bare_ionisation_energy_eV": 5.42, "bare_electron_affinity_eV": 3.16}, "film": {"formula": "Mg2PN3", "space_group": "Cmc2_1", "lattice_lengths_A": [9.699, 5.637, 4.687], "face": "(100)", "cells_in_the_ending": 1, "outer_planes_before_relaxing": "Mg₂N₂, P₂N₂ at 1.6 Å, Mg₂N₂ at 3.1 Å", "on_the_relaxed_bare_face": "each element's outermost atom lies at a depth of 0.0 Å for Mg, 0.1 Å for N and 1.4 Å for P", "note": "The lattice lengths are the unstrained crystal's, and the bare levels the strained film's.", "hse06_gap_eV": 5.15, "r2scan_rvv10_gap_without_spin_orbit_coupling_eV": 4.32, "spin_orbit_coupling_included": false, "bare_ionisation_energy_eV": 4.7, "bare_electron_affinity_eV": -0.45}, "fit": "2 cells of Mg₂PN₃(100) on 1 of NdRhO₃(011), with [010] along [100], in 54.9 Å² and 196 atoms; the film is strained by +3.3% and +0.6% in the plane and −1.2% along its normal", "values": {"valence_offset_eV": -0.3, "conduction_offset_eV": 2.58, "work_of_separation_J_per_m2": 2.55, "shortest_distance_across_A": 1.97, "interface_dipole_eV": -1.03, "alignment": "straddling (type I), with the lower conduction edge in NdRhO₃ and the higher valence edge in NdRhO₃"}, "standard_errors": {}, "definitions": {"valence_offset_eV": "The film's valence edge less the substrate's.", "conduction_offset_eV": "The film's conduction edge less the substrate's.", "work_of_separation_J_per_m2": "The energy to part the interface into two relaxed slabs, with the film still strained.", "shortest_distance_across_A": "The shortest distance between an atom of the substrate and one of the film.", "interface_dipole_eV": "How far joining raises the film's levels against the substrate's, from where a common vacuum level puts them."}, "search": ["the learned potential PET-MAD, with D3's dispersion, relaxed 48 placings of 3 pairs of endings, and has a work of separation of 2.53 J/m² for this one", "NdRhO₃ ends, before relaxing and in one cell of its face, in Rh, O₂ at 0.6 Å, Nd₂O₂ at 1.1 Å, O₂ at 1.6 Å (the cut goes through a plane of Rh₂, and leaves it partly filled, with Rh)", "Mg₂PN₃ ends, before relaxing and in one cell of its face, in Mg₂N₂, P₂N₂ at 1.6 Å, Mg₂N₂ at 3.1 Å", "the potential has no spin, and was given La in place of Nd"], "other_endings": ["in the same DFT with NdRhO₃ ending in another arrangement of the same planes, which ranks 0.09 J/m² behind: valence offset −0.01 eV, conduction offset +2.88 eV, dipole −0.11 eV and work of separation 2.38 J/m², with a bare ionisation energy of 4.80 eV for NdRhO₃ and Mg–O nearest across (its joined cell's furthest atom, of Mg, moved 2.08 Å; less sure, for next to no gap in the joined cell, states deep in a bare slab's gap, a rearranged joined cell and the start of a reaction or of mixing)", "in the same DFT with NdRhO₃ ending in O, Rh at 0.6 Å, O at 1.2 Å, Nd₂O₂ at 1.7 Å (the cut goes through a plane of O₂, and leaves it partly filled, with O), which ranks 0.30 J/m² behind: valence offset −0.06 eV, conduction offset +2.82 eV, dipole −0.73 eV and work of separation 2.20 J/m², with a bare ionisation energy of 5.37 eV for NdRhO₃ and N–Rh nearest across (its joined cell's furthest atom, of O, moved 1.89 Å; less sure, for a field in a slab, states deep in a bare slab's gap, a rearranged joined cell and a rearranged bare slab)"], "bonding": "shortest distance across 1.97 Å (Mg–O, the film's atom first); contacts within 1.17 times their covalent radii and 0.7 Å of both atoms' shortest: Mg–O 10.9 per nm² at 1.97–2.05 Å, N–Rh 3.6 per nm² at 2.15–2.17 Å, N–Nd 5.5 per nm² at 2.69–2.83 Å, Mg–Nd 1.8 per nm² at 2.89 Å", "structure": {"cell_A": [[5.823, 0.0, 0.0], [0.0, 9.428, 0.0], [0.0, 0.0, 53.76]], "symbols": "Rh O O O O Nd Nd O O Rh Rh O O Nd Nd O O O O Rh Rh O O O O Nd Nd O O Rh Rh O O Nd Nd O O O O Rh Rh O O O O Nd Nd O O Rh Rh O O Nd Nd O O O O Rh Rh O O O O Nd Nd O O Rh Rh O O Nd Nd O O O O Rh Rh O O O O Nd Nd O O Rh Rh O O Nd Nd O O O O Rh Mg Mg N N P P N N N N Mg Mg Mg Mg N N P P N N N N Mg Mg Mg Mg N N P P N N N N Mg Mg Mg Mg N N P P N N N N Mg Mg Mg Mg N N P P N N N N Mg Mg Mg Mg N N P P N N N N Mg Mg Mg Mg N N P P N N N N Mg Mg Mg Mg N N P P N N N N Mg Mg", "substrate_atoms": 100, "positions_from_the_learned_potential_A": [[5.43, 3.61, 6.75], [2.62, 6.71, 7.22], [0.16, 1.8, 6.87], [4.69, 8.8, 7.46], [3.72, 4.24, 6.93], [0.4, 7.05, 7.4], [2.49, 1.97, 7.46], [1.61, 9.17, 7.79], [1.18, 4.16, 7.82], [2.81, 5.2, 8.42], [5.81, 0.58, 8.51], [4.01, 1.49, 9.12], [4.7, 6.08, 9.07], [5.44, 3.62, 9.66], [3.26, 8.24, 9.32], [1.24, 1.86, 9.63], [1.69, 6.45, 9.68], [3.06, 3.93, 10.07], [5.62, 8.71, 10.07], [5.78, 6.8, 10.73], [2.92, 2.05, 10.75], [2.75, 0.08, 11.37], [0.13, 4.9, 11.47], [4.7, 2.3, 11.78], [4.02, 7.01, 11.78], [0.45, 0.51, 11.98], [2.47, 5.22, 11.98], [1.77, 2.65, 12.39], [1.14, 7.37, 12.39], [2.91, 8.26, 12.97], [0.0, 3.55, 12.97], [4.05, 4.44, 13.55], [4.68, 9.16, 13.55], [5.38, 6.59, 13.96], [3.36, 1.87, 13.96], [1.14, 4.84, 14.13], [1.77, 0.13, 14.13], [3.11, 6.99, 14.56], [5.63, 2.28, 14.56], [0.0, 0.35, 15.17], [2.91, 5.06, 15.17], [2.72, 3.13, 15.79], [0.19, 7.84, 15.79], [4.68, 5.28, 16.22], [4.05, 0.57, 16.22], [0.45, 3.54, 16.38], [2.47, 8.25, 16.38], [1.77, 5.68, 16.79], [1.14, 0.97, 16.79], [2.91, 1.86, 17.37], [0.0, 6.58, 17.37], [4.05, 7.47, 17.95], [4.68, 2.76, 17.95], [5.38, 0.18, 18.36], [3.36, 4.9, 18.36], [1.14, 7.87, 18.53], [1.77, 3.15, 18.53], [3.11, 0.59, 18.96], [5.63, 5.31, 18.96], [0.0, 3.37, 19.57], [2.91, 8.09, 19.57], [2.72, 6.16, 20.19], [0.19, 1.44, 20.19], [4.68, 8.31, 20.62], [4.05, 3.6, 20.62], [0.45, 6.56, 20.79], [2.47, 1.85, 20.79], [1.77, 8.71, 21.19], [1.14, 3.99, 21.19], [2.91, 4.89, 21.78], [0.0, 0.17, 21.78], [4.05, 1.07, 22.36], [4.68, 5.78, 22.36], [5.41, 3.24, 22.85], [3.32, 7.95, 22.82], [1.11, 1.43, 23.0], [1.81, 6.13, 22.99], [3.07, 3.64, 23.38], [5.67, 8.34, 23.37], [0.02, 6.4, 23.98], [2.9, 1.69, 24.02], [2.67, 9.25, 24.66], [0.22, 4.5, 24.76], [4.65, 1.91, 25.08], [4.13, 6.66, 25.05], [0.34, 0.13, 25.34], [2.55, 4.83, 25.35], [1.81, 2.24, 25.7], [1.14, 7.03, 25.57], [2.94, 7.92, 26.18], [5.81, 3.14, 26.28], [4.13, 3.95, 26.97], [4.56, 8.76, 27.03], [5.48, 6.28, 27.2], [3.24, 1.54, 27.5], [1.12, 4.3, 27.55], [1.83, 8.84, 27.65], [3.16, 6.44, 27.5], [5.61, 1.74, 27.75], [3.22, 4.66, 28.67], [2.38, 1.03, 47.01], [4.23, 8.1, 47.01], [2.19, 8.36, 46.92], [4.41, 1.29, 46.91], [5.26, 0.97, 45.57], [1.35, 3.33, 45.57], [5.61, 8.73, 45.55], [1.0, 1.66, 45.56], [4.45, 1.3, 44.19], [2.17, 8.37, 44.19], [4.26, 8.16, 43.97], [2.35, 1.08, 43.97], [5.26, 1.08, 42.31], [1.35, 8.15, 42.31], [5.08, 8.39, 42.09], [1.52, 1.29, 42.1], [2.36, 0.97, 40.75], [4.24, 3.33, 40.75], [2.69, 8.73, 40.75], [3.91, 1.66, 40.75], [1.53, 1.3, 39.4], [5.08, 8.38, 39.4], [1.35, 8.15, 39.18], [5.26, 1.08, 39.19], [2.35, 1.08, 37.52], [4.26, 8.15, 37.52], [2.17, 8.39, 37.3], [4.44, 1.29, 37.3], [5.27, 0.97, 35.96], [1.33, 3.33, 35.95], [5.6, 8.73, 35.96], [1.0, 1.66, 35.96], [4.44, 1.3, 34.61], [2.17, 8.38, 34.61], [4.3, 8.19, 34.32], [2.37, 1.04, 34.38], [5.31, 1.2, 32.6], [1.39, 8.33, 32.56], [5.15, 8.6, 32.49], [1.66, 1.21, 32.45], [2.49, 1.03, 31.03], [4.24, 3.4, 31.25], [2.83, 8.78, 30.97], [3.99, 1.77, 31.08], [1.66, 1.44, 29.72], [5.09, 7.91, 29.78], [2.87, 7.69, 29.03], [0.3, 0.08, 28.79], [2.38, 5.75, 47.01], [4.23, 3.39, 47.01], [2.19, 3.65, 46.92], [4.41, 6.0, 46.91], [5.26, 5.69, 45.57], [1.35, 8.04, 45.57], [5.61, 4.02, 45.55], [1.0, 6.37, 45.56], [4.45, 6.01, 44.19], [2.17, 3.65, 44.19], [4.26, 3.44, 43.97], [2.35, 5.8, 43.97], [5.26, 5.79, 42.31], [1.35, 3.44, 42.31], [5.08, 3.67, 42.09], [1.52, 6.01, 42.1], [2.36, 5.69, 40.75], [4.24, 8.04, 40.75], [2.69, 4.01, 40.75], [3.91, 6.38, 40.75], [1.53, 6.01, 39.4], [5.08, 3.67, 39.4], [1.35, 3.44, 39.18], [5.26, 5.79, 39.19], [2.35, 5.79, 37.52], [4.26, 3.44, 37.52], [2.17, 3.67, 37.3], [4.44, 6.01, 37.3], [5.27, 5.69, 35.96], [1.33, 8.04, 35.95], [5.6, 4.01, 35.96], [1.0, 6.38, 35.96], [4.44, 6.01, 34.61], [2.17, 3.67, 34.61], [4.24, 3.39, 34.38], [2.33, 5.85, 34.31], [5.33, 5.62, 32.91], [1.42, 3.25, 32.73], [5.25, 3.54, 32.54], [1.38, 6.18, 32.39], [2.53, 5.69, 31.36], [4.33, 8.06, 31.23], [2.82, 4.11, 31.65], [3.97, 6.45, 31.63], [2.0, 5.87, 29.83], [4.84, 4.14, 29.92], [0.56, 3.05, 29.07], [5.8, 6.0, 30.33]], "relaxed_positions_A": [[5.43, 3.61, 6.75], [2.62, 6.71, 7.22], [0.16, 1.8, 6.87], [4.69, 8.8, 7.46], [3.72, 4.24, 6.93], [0.4, 7.05, 7.4], [2.49, 1.97, 7.46], [1.61, 9.17, 7.79], [1.18, 4.16, 7.82], [2.81, 5.2, 8.42], [5.81, 0.58, 8.51], [4.01, 1.49, 9.12], [4.7, 6.08, 9.07], [5.44, 3.62, 9.66], [3.26, 8.24, 9.32], [1.24, 1.86, 9.63], [1.69, 6.45, 9.68], [3.06, 3.93, 10.07], [5.62, 8.71, 10.07], [5.78, 6.8, 10.73], [2.92, 2.05, 10.75], [2.75, 0.08, 11.37], [0.13, 4.9, 11.47], [4.7, 2.3, 11.78], [4.02, 7.01, 11.78], [0.45, 0.51, 11.98], [2.47, 5.22, 11.98], [1.77, 2.65, 12.39], [1.14, 7.37, 12.39], [2.91, 8.26, 12.97], [0.0, 3.55, 12.97], [4.05, 4.44, 13.55], [4.68, 9.16, 13.55], [5.38, 6.59, 13.96], [3.36, 1.87, 13.96], [1.14, 4.84, 14.13], [1.77, 0.13, 14.13], [3.11, 6.99, 14.56], [5.63, 2.28, 14.56], [0.0, 0.35, 15.17], [2.91, 5.06, 15.17], [2.72, 3.13, 15.79], [0.19, 7.84, 15.79], [4.68, 5.28, 16.22], [4.05, 0.57, 16.22], [0.45, 3.54, 16.38], [2.47, 8.25, 16.38], [1.77, 5.68, 16.79], [1.14, 0.97, 16.79], [2.91, 1.86, 17.37], [0.0, 6.58, 17.37], [4.05, 7.47, 17.95], [4.68, 2.76, 17.95], [5.38, 0.18, 18.36], [3.36, 4.9, 18.36], [1.14, 7.87, 18.53], [1.77, 3.15, 18.53], [3.11, 0.59, 18.96], [5.63, 5.31, 18.96], [0.0, 3.37, 19.57], [2.91, 8.09, 19.57], [2.72, 6.16, 20.19], [0.19, 1.44, 20.19], [4.68, 8.31, 20.62], [4.05, 3.6, 20.62], [0.45, 6.56, 20.79], [2.47, 1.85, 20.79], [1.77, 8.71, 21.19], [1.14, 3.99, 21.19], [2.91, 4.89, 21.78], [0.0, 0.17, 21.78], [4.05, 1.07, 22.36], [4.68, 5.78, 22.36], [5.38, 3.21, 22.75], [3.35, 7.93, 22.77], [1.13, 1.46, 22.95], [1.76, 6.18, 22.9], [3.1, 3.62, 23.36], [5.64, 8.35, 23.37], [-0.0, 6.39, 23.96], [2.9, 1.69, 23.99], [2.67, 9.2, 24.64], [0.23, 4.47, 24.57], [4.66, 1.93, 25.02], [4.01, 6.65, 24.84], [0.39, 0.19, 25.2], [2.51, 4.85, 25.22], [1.72, 2.28, 25.62], [1.18, 7.03, 25.52], [3.03, 7.85, 26.1], [5.74, 3.26, 26.16], [3.9, 3.83, 26.86], [4.63, 8.83, 26.81], [5.95, 6.8, 27.46], [3.3, 1.54, 27.22], [1.09, 4.6, 27.36], [1.8, 8.89, 27.55], [3.63, 6.53, 27.55], [5.54, 1.9, 27.7], [3.03, 4.86, 28.44], [2.34, 1.58, 46.85], [4.2, 8.65, 46.85], [2.16, 8.91, 46.76], [4.38, 1.84, 46.75], [5.23, 1.52, 45.41], [1.32, 3.88, 45.41], [5.58, 9.28, 45.39], [0.97, 2.2, 45.39], [4.41, 1.85, 44.03], [2.13, 8.91, 44.03], [4.23, 8.7, 43.81], [2.32, 1.63, 43.81], [5.23, 1.62, 42.15], [1.31, 8.7, 42.15], [5.05, 8.93, 41.93], [1.49, 1.84, 41.94], [2.33, 1.52, 40.59], [4.21, 3.88, 40.59], [2.65, 9.27, 40.59], [3.88, 2.21, 40.59], [1.49, 1.84, 39.24], [5.05, 8.93, 39.24], [1.31, 8.7, 39.02], [5.23, 1.62, 39.03], [2.32, 1.62, 37.35], [4.22, 8.7, 37.36], [2.14, 8.93, 37.14], [4.4, 1.84, 37.14], [5.24, 1.52, 35.8], [1.29, 3.88, 35.79], [5.57, 9.27, 35.8], [0.97, 2.21, 35.8], [4.41, 1.84, 34.45], [2.14, 8.93, 34.45], [4.26, 8.74, 34.21], [2.34, 1.58, 34.21], [5.31, 1.69, 32.49], [1.39, 8.85, 32.4], [5.13, 9.07, 32.37], [1.64, 1.73, 32.22], [2.55, 1.55, 30.84], [4.24, 3.93, 31.08], [2.86, 9.29, 30.78], [4.03, 2.29, 30.98], [1.85, 1.97, 29.44], [5.15, 8.37, 29.67], [3.07, 7.98, 28.88], [0.5, 0.45, 28.78], [2.34, 6.29, 46.85], [4.2, 3.94, 46.85], [2.16, 4.19, 46.76], [4.38, 6.55, 46.75], [5.23, 6.23, 45.41], [1.32, 8.59, 45.41], [5.58, 4.56, 45.39], [0.97, 6.92, 45.39], [4.41, 6.56, 44.03], [2.13, 4.2, 44.03], [4.23, 3.99, 43.81], [2.32, 6.34, 43.81], [5.23, 6.34, 42.15], [1.31, 3.99, 42.15], [5.05, 4.22, 41.93], [1.49, 6.55, 41.94], [2.33, 6.23, 40.59], [4.21, 8.59, 40.59], [2.65, 4.56, 40.59], [3.88, 6.92, 40.59], [1.49, 6.56, 39.24], [5.05, 4.22, 39.24], [1.31, 3.99, 39.02], [5.23, 6.34, 39.03], [2.32, 6.34, 37.35], [4.22, 3.99, 37.36], [2.14, 4.22, 37.14], [4.4, 6.55, 37.14], [5.24, 6.23, 35.8], [1.29, 8.59, 35.79], [5.57, 4.56, 35.8], [0.97, 6.92, 35.8], [4.41, 6.56, 34.45], [2.14, 4.22, 34.45], [4.22, 3.94, 34.23], [2.3, 6.39, 34.16], [5.31, 6.2, 32.79], [1.39, 3.79, 32.57], [5.24, 4.15, 32.35], [1.35, 6.69, 32.18], [2.49, 6.17, 31.14], [4.34, 8.56, 31.09], [2.79, 4.6, 31.42], [3.93, 6.95, 31.42], [1.93, 6.3, 29.6], [4.79, 4.65, 29.68], [0.42, 3.37, 28.85], [5.77, 6.42, 30.33]], "largest_force_eV_per_A": 0.014}, "notes_on_the_results": {"warnings": ["Alone, the slab of NdRhO₃ has states deep in its gap, as a face that isn't fully reconstructed does. Its bare levels, the dipole and the work may therefore be far from a real surface's, and so may the line-up where the crystals hardly bond.", "The joined cell has rearranged, moving an atom of Mg in Mg₂PN₃ by 2.0 Å, and another search could end elsewhere."]}, "run_times": ["structure search with the learned potential PET-MAD and D3 (196 atoms): 815 s on 16 vCPUs (AMD EPYC).", "r²SCAN+rVV10 potentials and edges of a bulk crystal in our DFT code, 2 runs (12 to 20 atoms): 7 to 14 s each on 16 vCPUs (AMD EPYC, Intel Xeon).", "HSE06 band edges of a bulk crystal in our DFT code (20 atoms): 101 s on 60 vCPUs (Intel Xeon).", "HSE06 band edges of a bulk crystal in our DFT code (12 atoms): 14 s on 16 vCPUs (AMD EPYC).", "r²SCAN+rVV10 relaxation of a slab in our DFT code, 9 runs (96 to 196 atoms): 74 to 2,936 s each on 16 vCPUs (AMD EPYC, Intel Xeon).", "r²SCAN+rVV10 single point of a slab in our DFT code, 7 runs (96 to 196 atoms): 34 to 251 s each on 16 vCPUs (AMD EPYC, Intel Xeon)."]}